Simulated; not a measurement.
{"formula": "CaPt4As6", "space_group": "C2/c", "property": "Bader charges", "method": {"name": "r²SCAN, with Bader's analysis of the density", "program": "our DFT code", "known_error": "In our tests on over 100 crystals, our DFT code's and VASP's mean charges of an element differed by 0.01 e in the median, and by about 0.3 e at most, in perchlorates, where our DFT code's match a calculation with all the electrons."}, "notes": ["Sites are numbered by element in the order of the structure's list, and are given only where an element's atoms differ by 0.05 e or more.", "A Bader charge is not an oxidation state: in a salt it's usually smaller, and in an alloy it also counts how the atoms share the space.", "Our own script averages the atoms' charges, and gives any maximum of the density on a bond between two like atoms of a non-metal or metalloid to those atoms.", "The values leave out spin–orbit coupling."], "caution": "The crystal's structure or ground state is in some doubt; see the notes after the results.", "values": {"mean_charges_e": {"Ca": 1.5, "Pt": -0.54, "As": 0.11}, "charges_of_unlike_sites_e": {"Pt1": -0.61, "Pt2": -0.34, "Pt3": -0.61}, "mean_basin_volumes_Å3": {"Ca": 14.1, "Pt": 22.9, "As": 18.1}}, "structure": {"cell": {"a": 8.534, "b": 8.362, "c": 12.024, "beta": 91.04}, "sites": [["Ca", "4e", 0, 0.0853, 0.25], ["Pt", "4a", 0, 0, 0], ["Pt", "4b", 0, 0.5, 0], ["Pt", "8f", 0.219, 0.214, 0.7504], ["As", "8f", 0.1168, 0.483, 0.6919], ["As", "8f", 0.1311, 0.2465, 0.9448], ["As", "8f", 0.2473, 0.3696, 0.4427]], "relaxed_in": "r²SCAN", "starting_structure": "a guess, made by putting other elements into another crystal's structure, and relaxing or resizing it with learned potentials"}, "ground_state": {"method": "r²SCAN", "program": "our DFT code", "energy_above_hull_meV_per_atom": 0, "magnetic_order": "none"}, "notes_on_the_results": {"notes": ["The remaining notes are on the crystal's structure and ground state.", "The ground state's band edges weren't searched for again with spin–orbit coupling, so its gap with that may be too wide.", "In r²SCAN, a gap as narrow as this crystal's is often half the real one, or less."]}, "run_times": {"this_property": ["Our DFT code, r²SCAN single point with Bader charges (22 atoms, 96 k-points): 27 s on 16 vCPUs (Intel Xeon)."]}}